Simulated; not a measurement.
{"formula": "ScTa6C3S6", "space_group": "C2/m", "property": "Bader charges", "method": {"name": "r²SCAN, with Bader's analysis of the density", "program": "our DFT code", "known_error": "In our tests on over 100 crystals, our DFT code's and VASP's mean charges of an element differed by 0.01 e in the median, and by about 0.3 e at most, in perchlorates, where our DFT code's match a calculation with all the electrons."}, "notes": ["A Bader charge is not an oxidation state: in a salt it's usually smaller, and in an alloy it also counts how the atoms share the space.", "Our own script averages the atoms' charges, and gives any maximum of the density on a bond between two like atoms of a non-metal or metalloid to those atoms.", "Electrons between the atoms, as in an electride, count as an atom's unless the density has a maximum there.", "The values leave out spin–orbit coupling."], "structure": {"cell": {"a": 5.765, "b": 9.983, "c": 9.083, "beta": 102.24}, "sites": [["Sc", "2a", 0, 0, 0], ["Ta", "4i", 0.125, 0, 0.3759], ["Ta", "8j", 0.1248, 0.3335, 0.3738], ["C", "2d", 0, 0.5, 0.5], ["C", "4h", 0, 0.1681, 0.5], ["S", "4i", 0.2735, 0, 0.8128], ["S", "8j", 0.2303, 0.1679, 0.188]], "relaxed_in": "r²SCAN", "starting_structure": "a guess, made by putting other elements into another crystal's structure, and relaxing or resizing it with learned potentials"}, "values": {"mean_charges_e": {"Sc": 1.83, "Ta": 1.84, "C": -2.04, "S": -1.13}, "mean_basin_volumes_Å3": {"Sc": 10.3, "Ta": 11.7, "C": 11.8, "S": 23.3}}, "ground_state": {"method": "r²SCAN", "program": "our DFT code", "energy_above_hull_meV_per_atom": 18, "magnetic_order": "none"}, "run_times": {"this_property": ["Our DFT code, r²SCAN single point with Bader charges (16 atoms, 384 k-points): 22 s on 16 vCPUs (AMD EPYC)."]}}